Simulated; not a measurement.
{"material": "R-3c LaAlO₃(11-20) on F-43m AlSb(110)", "family": "junctions of semiconductors and insulators", "design": {"substrate": "AlSb", "film": "LaAlO3", "fit": 1}, "method": "One abrupt interface between two stoichiometric slabs in vacuum, at 0 K, with the film strained to the substrate. Indices are on the axes of each space group's standard setting. Each crystal was relaxed beforehand in r²SCAN+rVV10 in VASP. The learned potential PET-MAD ranked its faces and endings, and with D3 chose the arrangement, and but for magnetic metals and some other magnets set the film's thinning and inner displacements and each slab's far face, which DFT holds as they are. r²SCAN+rVV10 in our DFT code (PAW, 480 eV, dipole correction) relaxed up to 6 Å on each side of the interface, and the same atoms of each slab alone, for up to three pairs of endings. The values are those of the pair with the highest work of separation less the cost of its two cuts, which is the potential's less what the bare slabs gain in DFT. Band edges are those of the unstrained bulk crystals in HSE06, plus any spin–orbit shift from r²SCAN in VASP, lined up by the atoms' potentials in each slab's middle, and followed to the interface along any field there.", "check_against_measurements": {"summary": "The valence offsets were compared with published measurements on 103 pairs, whatever face was measured, and the conduction offsets on 40, many of them derived from measured gaps. They were 0.91 and 0.93 eV off (root mean square). Half of the valence offsets were within 0.38 eV, but 19 missed by over 1 eV, and the worst by 3.9 eV. Sorted afterwards, those with a face that is said to be made neutral by a partly filled plane, or with a warning of a field, did no better than predicting no change, and those with a gap of over 6 eV were about 1.2 eV off. The work and the dipole are unchecked. About a fifth of the library was added after this comparison: most of its magnets, ordered alloys and semimetals, every crystal of over 24 atoms, and those with Pr, Nd or a noble gas.", "properties": {"valence offset": {"bar": "missed, with a mean error in a change of 0.92 eV, against a bar of 0.35 and 1.76 for predicting no change", "least_change_taken_as_resolved": "0.95 eV"}, "conduction offset": {"bar": "missed, with a mean error in a change of 0.70 eV, against a bar of 0.35 and 1.42 for predicting no change", "least_change_taken_as_resolved": "0.95 eV"}}}, "known_limit": "Our DFT code often warns that a k-mesh, which is shifted off Γ, lacks the crystal's symmetry. For 107 bulk crystals with that warning, the HSE06 gaps were within 0.1 eV of VASP's. Its effect on the slabs is untested.", "warnings": ["Nothing tests how far the two crystals would react in time, or whether this interface could be grown. Other faces, endings or oxygen contents can give very different values."], "caution": "Some of these results are doubtful; see the notes after them.", "substrate": {"formula": "AlSb", "space_group": "F-43m", "lattice_lengths_A": [6.165, 6.165, 6.165], "face": "(110)", "cells_in_the_ending": 1, "outer_planes_before_relaxing": "AlSb, AlSb at 2.2 Å", "on_the_relaxed_bare_face": "each element's outermost atom lies at a depth of 0.0 Å for Sb and 0.8 Å for Al", "hse06_gap_eV": 1.55, "r2scan_rvv10_gap_without_spin_orbit_coupling_eV": 1.45, "spin_orbit_coupling_included": true, "bare_ionisation_energy_eV": 5.07, "bare_electron_affinity_eV": 3.51}, "film": {"formula": "LaAlO3", "space_group": "R-3c", "lattice_lengths_A": [5.35, 5.35, 13.066], "face": "(11-20)", "cells_in_the_ending": 1, "outer_planes_before_relaxing": "O₂, La₂Al₂O at 1.2 Å, O at 1.4 Å, O₄ at 2.6 Å (the cut goes through a plane of O₄, and leaves it partly filled, with O₂)", "on_the_relaxed_bare_face": "each element's outermost atom lies at a depth of 0.0 Å for O, 0.9 Å for La and 1.1 Å for Al", "note": "The lattice lengths are the unstrained crystal's, and the bare levels the strained film's.", "hse06_gap_eV": 5.24, "r2scan_rvv10_gap_without_spin_orbit_coupling_eV": 4.34, "spin_orbit_coupling_included": true, "bare_ionisation_energy_eV": 7.52, "bare_electron_affinity_eV": 2.28}, "fit": "2 cells of LaAlO₃(11-20) on 3 of AlSb(110), with [2-201] along [1-1-2], in 80.6 Å² and 206 atoms; the film is strained by +0.1% and −0.2% in the plane and +0.1% along its normal", "values": {"valence_offset_eV": -3.73, "conduction_offset_eV": -0.04, "work_of_separation_J_per_m2": 1.17, "shortest_distance_across_A": 1.79, "interface_dipole_eV": -1.28, "alignment": "between types I and II, as the two conduction edges are nearly level"}, "standard_errors": {"work_of_separation_J_per_m2": 0.07, "valence_offset_eV": 0.09, "conduction_offset_eV": 0.09, "interface_dipole_eV": 0.13, "shortest_distance_across_A": 0.01}, "definitions": {"valence_offset_eV": "The film's valence edge less the substrate's.", "conduction_offset_eV": "The film's conduction edge less the substrate's.", "work_of_separation_J_per_m2": "The energy to part the interface into two relaxed slabs, with the film still strained.", "shortest_distance_across_A": "The shortest distance between an atom of the substrate and one of the film.", "interface_dipole_eV": "How far joining raises the film's levels against the substrate's, from where a common vacuum level puts them.", "standard_errors": "Rough allowances for tied endings, a field in a slab, charge in r²SCAN's bands or a semimetal's gap on the k-mesh. They aren't statistical, and leave out the method's own error."}, "search": ["the learned potential PET-MAD, with D3's dispersion, relaxed 64 placings of 3 pairs of endings, and has a work of separation of 1.25 J/m² for this one", "AlSb ends, before relaxing and in one cell of its face, in AlSb, AlSb at 2.2 Å", "LaAlO₃ ends, before relaxing and in one cell of its face, in O₂, La₂Al₂O at 1.2 Å, O at 1.4 Å, O₄ at 2.6 Å (the cut goes through a plane of O₄, and leaves it partly filled, with O₂)"], "other_endings": ["in the same DFT with LaAlO₃ ending in O₂, La₂Al₂O at 1.4 Å, O at 1.6 Å, O₄ at 2.8 Å (the cut goes through a plane of O₄, and leaves it partly filled, with O₂), which ranks 0.02 J/m² behind: valence offset −3.56 eV, conduction offset +0.13 eV, dipole −1.02 eV and work of separation 1.30 J/m², with a bare ionisation energy of 7.61 eV for LaAlO₃ and O–Al nearest across (its joined cell's furthest atom, of O, moved 2.71 Å; less sure, for a rearranged joined cell and a rearranged bare slab)", "in the same DFT with LaAlO₃ ending in O₂, La₂Al₂O at 1.4 Å, O at 1.6 Å, O₄ at 2.8 Å (the cut goes through a plane of O₄, and leaves it partly filled, with O₂), which ranks 0.05 J/m² behind: valence offset −3.71 eV, conduction offset −0.02 eV, dipole −1.17 eV and work of separation 1.20 J/m², with a bare ionisation energy of 7.60 eV for LaAlO₃ and O–Al nearest across (its joined cell's furthest atom, of Al, moved 0.69 Å)", "another pair of endings ties with the first, in this ranking or in the potential's alone, so its values could have come first"], "bonding": "shortest distance across 1.79 Å (O–Al, the film's atom first); contacts within 1.17 times their covalent radii and 0.7 Å of both atoms' shortest: O–Al 3.7 per nm² at 1.79–1.81 Å, Al–Sb 1.2 per nm² at 2.98 Å, La–Sb 5.0 per nm² at 3.19–3.57 Å", "structure": {"cell_A": [[4.359, 6.165, 0.0], [-8.719, 6.165, 0.0], [0.0, 0.0, 56.0]], "symbols": "Al Sb Al Sb Al Sb Al Sb Al Sb Al Sb Al Sb Al Sb Al Sb Al Sb Al Sb Al Sb Al Sb Al Sb Al Sb Al Sb Al Sb Al Sb Al Sb Al Sb Al Sb Al Sb Al Sb Al Sb Al Sb Al Sb Al Sb Al Sb Al Sb Al Sb Al Sb Al Sb Al Sb O O O La La Al Al O O O O O O La La Al Al O O O O O O La La Al Al O O O O O O La La Al Al O O O O O O La La Al Al O O O O O O La La Al Al O O O O O O La La Al Al O O O O O O La La Al Al O O O O O O La La Al Al O O O O O O La La Al Al O O O O O O La La Al Al O O O O O O La La Al Al O O O O O O La La Al Al O O O O O O La La Al Al O O O", "substrate_atoms": 66, "positions_from_the_learned_potential_A": [[-4.37, 6.65, 7.87], [-2.18, 7.9, 7.06], [-2.18, 9.22, 9.39], [-4.36, 10.77, 9.53], [-4.36, 6.19, 11.69], [-2.18, 7.74, 11.64], [-2.18, 9.25, 13.84], [-4.36, 10.79, 13.84], [-4.36, 6.17, 16.02], [-2.18, 7.71, 16.02], [-2.18, 9.25, 18.2], [-4.36, 10.79, 18.2], [-4.36, 6.17, 20.38], [-2.18, 7.71, 20.38], [-2.18, 9.25, 22.56], [-4.36, 10.79, 22.56], [-4.33, 6.11, 24.81], [-2.19, 7.7, 24.66], [-2.04, 9.3, 26.76], [-4.27, 10.76, 26.91], [-4.34, 6.92, 29.02], [-1.87, 7.54, 28.62], [-0.01, 0.49, 7.87], [-6.54, 7.9, 7.06], [-6.54, 9.22, 9.39], [0.0, 4.61, 9.53], [-0.0, 0.02, 11.69], [-6.54, 7.74, 11.64], [-6.54, 9.25, 13.84], [0.0, 4.62, 13.84], [0.0, 0.0, 16.02], [-6.54, 7.71, 16.02], [-6.54, 9.25, 18.2], [0.0, 4.62, 18.2], [-8.72, 6.17, 20.38], [-6.54, 7.71, 20.38], [2.18, 3.08, 22.56], [0.0, 4.62, 22.56], [-0.01, 0.02, 24.76], [-6.5, 7.67, 24.71], [2.2, 3.15, 26.79], [-0.09, 4.43, 26.76], [0.05, 0.12, 28.98], [-6.67, 8.17, 29.13], [-0.01, 6.65, 7.87], [-2.18, 1.73, 7.06], [-2.18, 3.06, 9.39], [-4.36, 4.61, 9.53], [-0.0, 6.19, 11.69], [-2.18, 1.57, 11.64], [-2.18, 3.08, 13.84], [-4.36, 4.62, 13.84], [0.0, 6.17, 16.02], [-2.18, 1.54, 16.02], [-2.18, 3.08, 18.2], [-4.36, 4.62, 18.2], [0.0, 6.17, 20.38], [-2.18, 1.54, 20.38], [-2.18, 3.08, 22.56], [-4.36, 4.62, 22.56], [-0.05, 6.14, 24.74], [2.12, 7.69, 24.77], [-2.34, 2.97, 27.04], [-4.35, 4.77, 27.13], [0.0, 5.67, 29.05], [2.05, 7.49, 29.18], [-2.45, 5.96, 48.94], [-1.87, 10.21, 48.94], [-4.34, 9.63, 48.03], [-2.16, 8.09, 48.01], [-4.33, 5.0, 47.97], [-3.08, 11.03, 47.85], [-5.59, 8.22, 47.85], [-6.51, 6.54, 47.91], [-4.23, 7.29, 46.83], [-0.08, 8.88, 46.82], [-2.31, 10.43, 46.34], [-2.01, 5.73, 46.34], [-4.34, 5.0, 45.35], [-6.52, 6.54, 45.24], [-4.34, 9.63, 45.22], [-3.25, 6.54, 45.25], [-1.06, 9.63, 45.25], [-2.15, 8.08, 45.15], [0.16, 8.86, 44.02], [-4.47, 7.31, 44.02], [-2.31, 5.77, 43.77], [-2.01, 10.39, 43.77], [-4.34, 9.63, 42.71], [-2.16, 8.09, 42.57], [-4.34, 5.0, 42.57], [-3.25, 11.17, 42.57], [-5.43, 8.08, 42.57], [-6.52, 6.54, 42.42], [-4.23, 7.37, 41.29], [-0.08, 8.8, 41.28], [-2.26, 10.34, 41.17], [-2.06, 5.82, 41.17], [-4.34, 5.0, 40.04], [-6.52, 6.54, 39.89], [-4.34, 9.63, 39.89], [-3.25, 6.54, 39.89], [-1.07, 9.63, 39.89], [-2.16, 8.08, 39.74], [0.13, 8.91, 38.61], [-4.44, 7.26, 38.6], [-2.26, 5.72, 38.5], [-2.06, 10.45, 38.49], [-4.34, 9.63, 37.36], [-2.16, 8.09, 37.21], [-4.34, 5.0, 37.21], [-3.25, 11.17, 37.21], [-5.43, 8.08, 37.21], [-6.52, 6.54, 37.06], [-4.22, 7.33, 35.98], [-0.11, 8.86, 36.01], [-2.28, 10.39, 35.77], [-2.05, 5.77, 35.77], [-4.36, 5.02, 34.61], [-6.52, 6.54, 34.57], [-4.33, 9.61, 34.54], [-3.25, 6.57, 34.55], [-1.06, 9.59, 34.58], [-2.14, 8.07, 34.49], [0.23, 8.82, 33.48], [-4.46, 7.38, 33.4], [-2.26, 5.83, 33.04], [-2.08, 10.29, 33.04], [-4.31, 9.57, 31.87], [-2.14, 8.1, 31.81], [-4.34, 4.93, 31.99], [1.01, 8.21, 31.87], [-5.36, 7.95, 31.89], [-2.11, 3.51, 31.9], [-4.17, 6.98, 30.8], [-0.27, 9.15, 30.97], [1.91, 2.87, 48.94], [2.49, 7.13, 48.94], [0.02, 6.54, 48.03], [2.2, 5.0, 48.01], [0.03, 1.92, 47.97], [1.28, 7.95, 47.85], [-1.23, 5.14, 47.85], [-2.15, 3.46, 47.91], [0.13, 4.21, 46.83], [-4.44, 11.96, 46.82], [2.05, 7.35, 46.34], [-6.37, 8.81, 46.34], [0.02, 1.92, 45.35], [-2.16, 3.46, 45.24], [0.02, 6.55, 45.22], [1.11, 3.45, 45.25], [3.3, 6.55, 45.25], [2.2, 5.0, 45.15], [-4.2, 11.94, 44.02], [-0.11, 4.23, 44.02], [-6.67, 8.85, 43.77], [2.35, 7.31, 43.77], [0.02, 6.54, 42.71], [2.2, 5.0, 42.57], [0.02, 1.92, 42.57], [1.11, 8.08, 42.57], [-1.07, 5.0, 42.57], [-2.16, 3.46, 42.42], [0.13, 4.28, 41.29], [-4.44, 11.88, 41.28], [2.1, 7.26, 41.17], [-6.41, 8.91, 41.17], [0.02, 1.92, 40.04], [-2.16, 3.46, 39.89], [0.02, 6.54, 39.89], [1.11, 3.46, 39.89], [3.29, 6.54, 39.89], [2.2, 5.0, 39.74], [-4.23, 11.99, 38.61], [-0.08, 4.18, 38.6], [-6.62, 8.8, 38.5], [2.3, 7.37, 38.49], [0.02, 6.54, 37.36], [2.2, 5.0, 37.21], [0.02, 1.92, 37.21], [1.11, 8.08, 37.21], [-1.07, 5.0, 37.21], [-2.16, 3.46, 37.06], [0.14, 4.24, 35.93], [-4.46, 11.94, 35.96], [2.09, 7.31, 35.74], [-6.41, 8.85, 35.73], [0.02, 1.92, 34.54], [-2.13, 3.47, 34.57], [0.02, 6.57, 34.54], [1.13, 3.48, 34.5], [3.28, 6.52, 34.5], [2.21, 4.99, 34.4], [-4.26, 11.88, 33.35], [-0.01, 4.25, 33.26], [-6.65, 8.9, 32.89], [2.35, 7.23, 32.9], [-0.04, 6.63, 32.01], [2.21, 4.99, 31.75], [-0.04, 1.98, 31.79], [-3.33, 11.2, 31.99], [-0.99, 5.0, 31.97], [-6.5, 6.44, 31.93], [-0.03, 4.58, 30.48], [-4.37, 11.91, 30.68]], "relaxed_positions_A": [[-4.37, 6.65, 7.87], [-2.18, 7.9, 7.06], [-2.18, 9.22, 9.39], [-4.36, 10.77, 9.53], [-4.36, 6.19, 11.69], [-2.18, 7.74, 11.64], [-2.18, 9.25, 13.84], [-4.36, 10.79, 13.84], [-4.36, 6.17, 16.02], [-2.18, 7.71, 16.02], [-2.18, 9.25, 18.2], [-4.36, 10.79, 18.2], [-4.36, 6.17, 20.38], [-2.18, 7.71, 20.38], [-2.18, 9.25, 22.56], [-4.36, 10.79, 22.56], [-4.33, 6.1, 24.81], [-2.2, 7.7, 24.67], [-2.04, 9.28, 26.77], [-4.27, 10.75, 26.91], [-4.33, 6.89, 28.99], [-1.87, 7.55, 28.68], [-0.01, 0.49, 7.87], [-6.54, 7.9, 7.06], [-6.54, 9.22, 9.39], [0.0, 4.61, 9.53], [-0.0, 0.02, 11.69], [-6.54, 7.74, 11.64], [-6.54, 9.25, 13.84], [0.0, 4.62, 13.84], [0.0, 0.0, 16.02], [-6.54, 7.71, 16.02], [-6.54, 9.25, 18.2], [0.0, 4.62, 18.2], [-8.72, 6.17, 20.38], [-6.54, 7.71, 20.38], [2.18, 3.08, 22.56], [0.0, 4.62, 22.56], [-0.0, 0.01, 24.75], [-6.49, 7.66, 24.7], [2.19, 3.16, 26.75], [-0.1, 4.44, 26.75], [0.04, 0.1, 28.98], [-6.67, 8.12, 29.08], [-0.01, 6.65, 7.87], [-2.18, 1.73, 7.06], [-2.18, 3.06, 9.39], [-4.36, 4.61, 9.53], [-0.0, 6.19, 11.69], [-2.18, 1.57, 11.64], [-2.18, 3.08, 13.84], [-4.36, 4.62, 13.84], [0.0, 6.17, 16.02], [-2.18, 1.54, 16.02], [-2.18, 3.08, 18.2], [-4.36, 4.62, 18.2], [0.0, 6.17, 20.38], [-2.18, 1.54, 20.38], [-2.18, 3.08, 22.56], [-4.36, 4.62, 22.56], [-0.05, 6.16, 24.72], [2.12, 7.69, 24.78], [-2.34, 2.99, 27.02], [-4.37, 4.75, 27.16], [0.0, 5.65, 29.05], [2.04, 7.47, 29.16], [-2.43, 5.97, 48.94], [-1.86, 10.22, 48.94], [-4.33, 9.64, 48.04], [-2.14, 8.1, 48.02], [-4.32, 5.01, 47.98], [-3.07, 11.04, 47.85], [-5.58, 8.23, 47.85], [-6.5, 6.55, 47.92], [-4.21, 7.31, 46.83], [-0.07, 8.89, 46.83], [-2.29, 10.45, 46.35], [-2.0, 5.74, 46.34], [-4.33, 5.01, 45.35], [-6.5, 6.56, 45.25], [-4.32, 9.64, 45.23], [-3.24, 6.55, 45.25], [-1.05, 9.64, 45.25], [-2.14, 8.09, 45.16], [0.17, 8.87, 44.03], [-4.46, 7.32, 44.03], [-2.3, 5.78, 43.78], [-2.0, 10.41, 43.78], [-4.33, 9.64, 42.72], [-2.15, 8.1, 42.58], [-4.33, 5.01, 42.57], [-3.24, 11.18, 42.57], [-5.42, 8.1, 42.57], [-6.51, 6.55, 42.43], [-4.22, 7.38, 41.29], [-0.07, 8.81, 41.29], [-2.25, 10.35, 41.18], [-2.04, 5.84, 41.18], [-4.33, 5.01, 40.04], [-6.51, 6.56, 39.9], [-4.33, 9.64, 39.9], [-3.24, 6.55, 39.9], [-1.06, 9.64, 39.9], [-2.15, 8.09, 39.75], [0.14, 8.92, 38.61], [-4.43, 7.27, 38.61], [-2.25, 5.73, 38.5], [-2.04, 10.46, 38.5], [-4.33, 9.64, 37.36], [-2.15, 8.1, 37.22], [-4.33, 5.01, 37.22], [-3.24, 11.18, 37.22], [-5.42, 8.1, 37.22], [-6.51, 6.55, 37.07], [-4.2, 7.34, 36.0], [-0.11, 8.88, 36.03], [-2.28, 10.41, 35.77], [-2.03, 5.78, 35.78], [-4.35, 5.03, 34.62], [-6.52, 6.55, 34.55], [-4.32, 9.62, 34.53], [-3.24, 6.58, 34.55], [-1.05, 9.61, 34.58], [-2.13, 8.08, 34.5], [0.25, 8.83, 33.48], [-4.46, 7.39, 33.4], [-2.26, 5.84, 33.03], [-2.07, 10.31, 33.04], [-4.3, 9.59, 31.89], [-2.14, 8.11, 31.81], [-4.33, 4.94, 31.95], [1.03, 8.22, 31.87], [-5.35, 7.96, 31.89], [-2.1, 3.53, 31.9], [-4.18, 7.0, 30.8], [-0.25, 9.15, 30.97], [1.92, 2.88, 48.94], [2.5, 7.14, 48.94], [0.03, 6.56, 48.04], [2.22, 5.01, 48.02], [0.04, 1.93, 47.98], [1.29, 7.96, 47.85], [-1.22, 5.15, 47.85], [-2.14, 3.47, 47.92], [0.14, 4.22, 46.83], [-4.43, 11.97, 46.83], [2.07, 7.36, 46.35], [-6.36, 8.82, 46.34], [0.03, 1.93, 45.35], [-2.15, 3.47, 45.25], [0.03, 6.56, 45.23], [1.12, 3.46, 45.25], [3.31, 6.56, 45.25], [2.22, 5.01, 45.16], [-4.19, 11.95, 44.03], [-0.1, 4.24, 44.03], [-6.66, 8.87, 43.78], [2.36, 7.32, 43.78], [0.03, 6.55, 42.72], [2.21, 5.01, 42.58], [0.03, 1.93, 42.57], [1.12, 8.1, 42.57], [-1.06, 5.01, 42.57], [-2.15, 3.47, 42.43], [0.14, 4.3, 41.29], [-4.43, 11.89, 41.29], [2.11, 7.27, 41.18], [-6.4, 8.92, 41.18], [0.03, 1.93, 40.04], [-2.15, 3.47, 39.9], [0.03, 6.56, 39.9], [1.12, 3.47, 39.9], [3.3, 6.55, 39.9], [2.21, 5.01, 39.75], [-4.22, 12.0, 38.61], [-0.07, 4.19, 38.61], [-6.61, 8.81, 38.5], [2.32, 7.38, 38.5], [0.03, 6.55, 37.36], [2.21, 5.01, 37.22], [0.03, 1.93, 37.22], [1.12, 8.1, 37.22], [-1.06, 5.01, 37.22], [-2.15, 3.47, 37.07], [0.16, 4.25, 35.96], [-4.47, 11.95, 35.98], [2.09, 7.33, 35.74], [-6.38, 8.87, 35.74], [0.03, 1.93, 34.58], [-2.12, 3.48, 34.56], [0.03, 6.58, 34.53], [1.14, 3.49, 34.5], [3.29, 6.54, 34.51], [2.21, 5.01, 34.41], [-4.24, 11.89, 33.36], [-0.02, 4.26, 33.28], [-6.65, 8.92, 32.91], [2.38, 7.26, 32.92], [-0.02, 6.63, 32.03], [2.21, 5.02, 31.75], [-0.03, 2.0, 31.74], [-3.33, 11.22, 31.99], [-0.98, 5.01, 31.97], [-6.5, 6.47, 31.94], [0.01, 4.57, 30.5], [-4.38, 11.92, 30.69]], "largest_force_eV_per_A": 0.041}, "notes_on_the_results": {"warnings": ["LaAlO₃'s bare levels, and so the dipole, are those of its partly filled plane, and may be far from a real surface's. So may the line-up, where the crystals hardly bond."]}, "run_times": ["structure search with the learned potential PET-MAD and D3 (206 atoms): 1,214 s on 16 vCPUs (AMD EPYC).", "r²SCAN+rVV10 potentials and edges of a bulk crystal in our DFT code, 2 runs (2 to 10 atoms): 8 to 9 s each on 16 vCPUs (AMD EPYC, Intel Xeon).", "HSE06 band edges of a bulk crystal in our DFT code, 2 runs (2 to 10 atoms): 6 to 15 s each on 16 vCPUs (AMD EPYC).", "r²SCAN+rVV10 relaxation of a slab in our DFT code, 7 runs (66 to 206 atoms): 23 to 503 s each on 16 vCPUs (AMD EPYC).", "r²SCAN+rVV10 single point of a slab in our DFT code, 7 runs (66 to 206 atoms): 39 to 263 s each on 16 vCPUs (AMD EPYC, Intel Xeon)."]}